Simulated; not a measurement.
{"material": "amorphous Sb₂₁Ge₈Si₆Se₆₅", "family": "chalcogenide glasses", "design": {"Ge": 8, "As": 0, "Sb": 21, "Si": 6, "Ga": 0, "chalcogens": {"Se": 100}}, "nominal_atomic_percent": {"Sb": 21, "Ge": 8, "Si": 6, "Se": 65.0}, "method": "One small cell of this glass. Two learned potentials were used, both NEPs fitted to r²SCAN-D3. The second is the first, fitted further with 1,739 structures of Sb with S, Se or Te. The second quenched this cell from the melt, at the density of its own larger glasses. The first's quench, which is also among the runs, only gave the glass's own record its density. r²SCAN-D3 in the DFT code relaxed the atoms without spin, with the volume held, and HSE06 was run on the result. A gap lies between a cell's highest filled and lowest empty levels at Γ. The gap without tail states leaves about four orbitals per hundred atoms out of each band. The formation energy is from the elements' crystals, with no correction. The quench is many orders of magnitude faster than any real melt's, and the glass has no hydrogen or pores, so a deposited film may be denser or lighter. This composition may crystallise or unmix when it is really melted. The potentials' structures are approximate, which can leave the gaps a little too narrow, and the second's haven't been compared with measurements.", "check_against_measurements": "None of these values has been checked against measurements.", "atoms_in_the_cell": {"Ge": 6, "Sb": 16, "Se": 51, "Si": 5}, "shows_crystalline_order": false, "formation_energy_ev_per_atom": -0.222, "r2scan_gap_ev": null, "r2scan_gap_without_tail_states_ev": 1.851, "hse06_gap_ev": null, "hse06_gap_without_tail_states_ev": 2.356, "relaxation": {"converged": true, "largest_force_left_ev_per_angstrom": 0.037}, "structure_from_the_learned_potential": {"cubic_cell_side_angstrom": 13.493, "positions_angstrom": {"Ge": [[1.862, 9.051, 4.455], [9.492, 11.518, 0.459], [10.782, 9.042, 8.245], [11.972, 2.086, 10.177], [5.182, 9.669, 5.747], [11.178, 9.397, 11.362]], "Sb": [[11.118, 4.521, 4.552], [13.469, 6.86, 7.009], [7.353, 9.216, 2.608], [1.58, 11.79, 8.268], [5.38, 6.946, 5.826], [9.928, 12.74, 8.784], [1.067, 2.006, 2.94], [1.916, 7.282, 1.321], [5.178, 4.855, 0.301], [1.99, 4.46, 11.551], [5.521, 1.898, 6.138], [6.433, 6.228, 9.339], [3.373, 10.68, 0.444], [9.244, 3.048, 8.227], [10.84, 5.521, 12.696], [10.418, 0.171, 3.542]], "Se": [[0.967, 11.866, 10.818], [5.064, 4.994, 2.904], [9.674, 2.081, 10.666], [0.692, 9.311, 2.378], [6.04, 2.415, 0.35], [5.108, 10.447, 8.014], [6.352, 0.243, 11.16], [4.294, 8.365, 1.254], [11.295, 11.585, 12.363], [13.128, 1.632, 12.194], [4.217, 6.167, 8.019], [9.815, 10.036, 2.293], [9.092, 0.212, 1.291], [2.961, 9.583, 8.407], [3.179, 3.091, 5.794], [0.063, 5.108, 5.066], [3.449, 10.818, 4.56], [11.746, 7.908, 13.127], [0.085, 9.286, 5.99], [8.558, 0.765, 7.137], [1.445, 8.124, 12.352], [12.187, 0.511, 8.399], [2.735, 6.889, 4.688], [0.762, 13.123, 1.887], [12.357, 12.062, 2.822], [2.607, 4.238, 0.536], [9.233, 8.918, 10.059], [2.948, 0.58, 12.862], [10.393, 10.947, 6.9], [8.393, 6.326, 13.411], [12.628, 4.276, 9.392], [6.928, 3.664, 9.163], [7.764, 10.58, 12.577], [1.866, 1.632, 9.19], [1.752, 1.267, 5.36], [5.303, 12.294, 1.258], [10.88, 7.107, 6.852], [7.106, 3.986, 5.712], [8.59, 3.545, 2.271], [12.771, 9.236, 9.557], [11.899, 2.372, 3.085], [8.056, 6.973, 3.785], [5.907, 1.379, 3.633], [7.192, 10.514, 4.85], [4.44, 10.64, 11.583], [4.316, 3.456, 10.766], [11.214, 6.052, 2.426], [7.643, 7.215, 7.306], [10.752, 5.596, 10.047], [3.011, 6.841, 11.145], [3.498, 0.014, 8.633]], "Si": [[4.81, 1.656, 12.098], [1.384, 0.568, 11.173], [5.972, 11.969, 12.594], [6.679, 3.525, 3.521], [8.969, 5.817, 2.063]]}}, "structure_relaxed_by_dft": {"cubic_cell_side_angstrom": 13.493, "positions_angstrom": {"Ge": [[1.815, 9.323, 4.55], [9.972, 11.554, 0.322], [10.84, 8.787, 8.236], [11.759, 1.85, 10.096], [5.218, 9.8, 5.762], [11.415, 8.833, 11.355]], "Sb": [[11.145, 4.563, 4.416], [0.156, 6.889, 6.722], [7.36, 9.703, 2.453], [1.639, 11.697, 8.155], [5.426, 7.026, 5.815], [9.95, 12.382, 8.906], [1.212, 2.218, 3.226], [2.166, 7.442, 1.71], [4.849, 4.956, 0.173], [1.796, 4.68, 11.513], [5.166, 1.9, 6.095], [6.419, 5.953, 9.263], [3.565, 10.589, 0.362], [8.89, 2.471, 8.334], [10.267, 5.134, 12.552], [10.692, 0.149, 3.314]], "Se": [[1.144, 11.699, 10.759], [4.942, 5.274, 2.795], [9.524, 1.627, 10.783], [0.799, 9.524, 2.39], [5.973, 2.608, 0.268], [5.214, 10.576, 8.066], [6.194, 0.361, 11.08], [4.589, 8.502, 1.556], [11.857, 10.871, 12.53], [13.246, 1.587, 11.936], [4.186, 6.241, 8.005], [9.884, 10.582, 2.482], [10.571, 0.317, 0.744], [3.121, 9.552, 8.353], [2.919, 3.29, 6.157], [0.098, 5.348, 4.602], [3.398, 11.046, 4.759], [12.014, 7.025, 12.78], [13.413, 9.375, 5.951], [8.145, 0.108, 7.481], [1.694, 8.41, 12.695], [12.026, 0.389, 8.237], [2.712, 7.173, 4.77], [0.9, 13.34, 2.207], [12.96, 12.475, 3.843], [2.278, 4.351, 0.507], [9.371, 8.652, 10.124], [2.893, 0.656, 12.927], [10.24, 10.666, 6.937], [8.177, 6.533, 13.433], [12.108, 4.217, 9.652], [6.53, 3.226, 8.943], [8.273, 11.1, 12.232], [2.11, 1.398, 9.141], [1.395, 1.542, 5.685], [5.605, 12.27, 1.186], [10.993, 6.847, 6.874], [6.72, 3.946, 5.705], [8.378, 3.717, 2.492], [12.89, 8.953, 9.469], [12.016, 2.536, 2.875], [7.973, 7.405, 3.695], [5.317, 1.56, 3.47], [7.124, 10.861, 4.752], [4.847, 10.427, 11.611], [4.163, 3.679, 10.837], [11.02, 6.058, 2.311], [7.653, 7.163, 7.412], [10.048, 5.292, 9.923], [2.967, 7.04, 11.262], [3.705, 13.206, 8.426]], "Si": [[4.704, 1.783, 12.099], [1.505, 0.386, 11.08], [6.181, 12.024, 12.521], [6.287, 3.609, 3.493], [8.735, 5.979, 2.1]]}}, "notes_on_the_results": {"why_null": "Values of r2scan_gap_ev and hse06_gap_ev that aren't known to be sound are left out."}, "run_times": ["the first learned potential's quench at 0.5 K/ps in LAMMPS, 4 melts to a run, 4 runs (400 atoms): 7,289 to 7,373 s each on 4 vCPUs (AMD EPYC).", "the second learned potential's quench at 0.5 K/ps in LAMMPS, 16 melts to a run: 10,213 s on 16 vCPUs (AMD EPYC).", "the second learned potential's quench of small cells in LAMMPS, 6 cells to a run: 170 s on 8 vCPUs (AMD EPYC).", "r²SCAN-D3 relaxation of the atoms in the DFT code, 6 cells to a run: 665 s on 16 vCPUs (Intel Xeon).", "HSE06 single point, 6 cells to a run: 226 s on 16 vCPUs (Intel Xeon).", "r²SCAN-D3 single point, 6 cells to a run: 57 s on 16 vCPUs (AMD EPYC)."]}